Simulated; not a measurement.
{"formula": "Gd2TiMoO8", "space_group": "I-4", "property": "effective masses", "method": {"name": "r²SCAN without spin–orbit coupling or phonons, as the bare bands' conductivity masses, averaged over each edge's carriers at 300 K", "program": "The DFT code and BoltzTraP2 26.3.1"}, "notes": ["A carrier's mass is the harmonic mean over directions.", "The distance to the next band is the least at one k-point, among the states within 0.1 eV of the edge.", "A density-of-states mass is that of one band with both spins which would hold as many carriers.", "Spin–orbit coupling on its heavy atoms can change the masses markedly.", "The moments are held in their order, which a real crystal may have lost at 300 K. Another order, even of nearly the same energy, can halve or double a heavy mass.", "Values are capped at 50 mₑ. A heavier mass is only rough, and the interpolation's noise can make it far too light.", "Coordinates of k are in the reciprocal axes of the conventional cell.", "The remaining notes are on the crystal's structure and ground state.", "The gap in r²SCAN is typically 20 to 30% too narrow, by our tests.", "r²SCAN can choose the wrong magnetic order, or give one to a crystal that really has none."], "caution": "Some of these results are doubtful; see the notes after them.", "values": {"electron_mass_mₑ": 3.7, "electron_masses_by_direction_mₑ": {"in the ab plane": 2.5, "along c": "over 50"}, "electron_density_of_states_mass_mₑ": 5.4, "effective_density_of_conduction_states_at_300_K_per_cm3": 3.1e+20, "conduction_bottom_at": "zone-boundary point k = (0.5, 0.5, 0)", "distance_to_the_next_conduction_band_of_its_spin_eV": 0.14, "distance_to_the_conduction_bottom_of_the_other_spin_eV": 0.02, "hole_mass_mₑ": 4.9, "hole_masses_by_direction_mₑ": {"in the ab plane": 4.2, "along c": 7.9}, "hole_density_of_states_mass_mₑ": 10, "effective_density_of_valence_states_at_300_K_per_cm3": 8e+20, "valence_top_at": "zone-boundary point k = (0, 0, 1)", "distance_to_the_next_valence_band_of_its_spin_eV": 0.0, "distance_to_the_valence_top_of_the_other_spin_eV": 0.0}, "structure": {"cell": {"a": 5.187, "c": 11.177}, "sites": [["Gd", "2a", 0, 0, 0], ["Gd", "2c", 0, 0.5, 0.25], ["Ti", "2b", 0, 0, 0.5], ["Mo", "2d", 0, 0.5, 0.75], ["O", "8g", 0.1574, 0.2537, 0.8333], ["O", "8g", 0.1659, 0.7488, 0.4121]], "relaxed_in": "r²SCAN", "starting_structure": "a guess, made by putting other elements into another crystal's structure, and relaxing or resizing it with learned potentials"}, "ground_state": {"method": "r²SCAN", "program": "dft", "energy_above_hull_meV_per_atom": 0, "magnetic_order": "ferrimagnetic"}, "notes_on_the_results": {"notes": ["Electrons, whose edge lies at the zone-boundary point k = (0.5, 0.5, 0): 2.50 mₑ in the ab plane and 60 along c, with a harmonic mean of 3.67. Their density-of-states mass, that of one band with both spins which would hold as many carriers as all their valleys do, is 5.40 mₑ. At the edge's own wavevector, the next band of its spin lies 0.75 eV higher. Among the states within 0.1 eV of the edge, that vertical distance falls to about 0.14 eV. The other spin's edge lies about 0.02 eV higher.", "Two bands of one spin meet at the valence top, to within 5 meV.", "The remaining notes are on the crystal's structure and ground state.", "Its opposed Gd moments are equal, as in an antiferromagnet, and it counts as ferrimagnetic only because no symmetry relates their sites."], "on_the_method": {"known_error": "We have no test on magnets or on bands as narrow as its electrons' and holes', whose masses depend strongly on the functional, and whose real carriers often hop as small polarons."}}, "run_times": {"this_property": ["r²SCAN single point with band energies, 5 runs (12 atoms, 256 k-points, spin-polarised): from 9 s (bands at 108 k-points) to 60 s (bands at 320 k-points) on 16 vCPUs, summing to 2.8 min.", "BoltzTraP2, band interpolation and Boltzmann transport (12 atoms, 10 bands, 433 irreducible k-points): 9 s on 4 vCPUs (Intel Xeon).", "Together these used 46 vCPU-minutes."]}}